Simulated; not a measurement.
{"formula": "Mg2(AsO4)F", "space_group": "Cc", "property": "orbital make-up of the electronic states", "method": {"name": "r²SCAN, with Löwdin's projections of the states", "program": "our DFT code", "known_error": "In our tests on 61 crystals, our DFT code and VASP agreed within 0.05 eV on a centre and 1 point on a share nine times in ten, but another choice of orbitals often changes a share by 10 to 60% of itself, and typically moves a centre by 0.1 eV, or by 0.3 for an early metal's d and 0.7 for a metal's p."}, "notes": ["Our DFT code projects the states on free atoms' orbitals, made orthogonal by Löwdin's method, and our own script averages over energy, so counts and shares are approximate.", "A shell's centre is the mean energy of the middle 80% of its filled states, over all its element's atoms, and its marks are the means around their 10% and 90% points. Its count includes its share of the bonds, so a formally empty shell has one too.", "What a shell has below the lowest energy that is counted, as in the 2s bands of N, O and F, is left out, so its count can be short.", "Energies are from the valence-band top, and states are counted down to −12 eV, or −17 for As 4s. A shell may have gaps between its marks, so its centre is a mean and needn't be a level. Weight in a distant band can pull a mark far out, and the centre too.", "The shares of the highest filled and the lowest empty state are means over any states that are degenerate with them. Those within 0.3 eV can differ, since a flatter band nearby can outweigh that state.", "The remaining notes are on the crystal's structure and ground state.", "The gap in r²SCAN is typically 20 to 30% too narrow, by our tests."], "caution": "Some of these results are doubtful; see the notes after them.", "structure": {"cell": {"a": 12.986, "b": 6.497, "c": 9.868, "beta": 116.37}, "sites": [["Mg", "4a", 0, 0.1089, 0], ["Mg", "4a", 0.0879, 0.2513, 0.344], ["Mg", "4a", 0.2034, 0.2909, 0.8787], ["Mg", "4a", 0.3091, 0.1168, 0.2389], ["As", "4a", 0.3185, 0.3903, 0.6727], ["As", "4a", 0.4697, 0.1002, 0.058], ["O", "4a", 0.0142, 0.1993, 0.4907], ["O", "4a", 0.0681, 0.4585, 0.7333], ["O", "4a", 0.2144, 0.4453, 0.4985], ["O", "4a", 0.2738, 0.1883, 0.7412], ["O", "4a", 0.3411, 0.4188, 0.2981], ["O", "4a", 0.3425, 0.1556, 0.0604], ["O", "4a", 0.4403, 0.3374, 0.6604], ["O", "4a", 0.452, 0.0942, 0.4368], ["F", "4a", 0.1111, 0.0734, 0.9058], ["F", "4a", 0.1495, 0.1596, 0.1987]], "relaxed_in": "r²SCAN", "starting_structure": "a guess, made by putting other elements into another crystal's structure, and relaxing or resizing it with learned potentials"}, "values": {"filled_shells": {"As 4s": {"electrons_per_atom": 0.5, "centre_eV": -7.98, "lower_mark_eV": -8.3, "upper_mark_eV": -7.3}, "As 4p": {"electrons_per_atom": 1.2, "centre_eV": -4.37, "lower_mark_eV": -5.1, "upper_mark_eV": -2.7}, "O 2p": {"electrons_per_atom": 5.2, "centre_eV": -2.05, "lower_mark_eV": -5.3, "upper_mark_eV": -0.3}, "F 2p": {"electrons_per_atom": 5.8, "centre_eV": -3.09, "lower_mark_eV": -4.3, "upper_mark_eV": -1.9}}, "shares_within_0.3_eV_of_the_valence_band_top_percent": {"O 2p": 97, "F 2p": 1, "the rest": 1}, "shares_within_0.3_eV_of_the_conduction_band_bottom_percent": {"As 4s": 17, "O 2p": 13, "As 4p": 1, "the rest": 69}, "shares_of_the_highest_filled_state_percent": {"O 2p": 98, "F 2p": 1, "the rest": 1}, "shares_of_the_lowest_empty_state_percent": {"As 4s": 17, "O 2p": 10, "the rest": 73}}, "ground_state": {"method": "r²SCAN", "program": "our DFT code", "energy_above_hull_meV_per_atom": 0, "magnetic_order": "none"}, "notes_on_the_results": {"notes": ["The rest of the states lies in shells that aren't named, such as most elements' outer s, or in no orbital, as between the atoms. At the conduction-band bottom it is so large that the named shells are a poor description. Most metals' empty p shells aren't projected on, so their neighbours' counts and shares take in part of that weight."]}, "run_times": {"this_property": ["Our DFT code, r²SCAN single point with density of states (32 atoms, 5×5×5 k-mesh, 11×11×11 k-mesh for the density of states): 5.0 min on 16 vCPUs (AMD EPYC)."]}}